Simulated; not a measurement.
{"series": "Reactions with Si2H6 in the gas: exchange of ligands, by its Si–H, at a precursor's I", "what_changes": "the precursor, which may be a fragment of one or the product of its earlier exchanges, and may never have been made", "about": "These values are gathered from the members' own records, and the series may have further members that aren't given here. A pair of members is compared in the methods that have both. The methods disagree on it if two put it in opposite orders, each by more than any stated margin, and it's otherwise too close to tell if one is within that margin. Signs are counted likewise. A percentage is null where the mean size is within the margin. Agreement between methods doesn't show that they're right.", "quantities": [{"quantity": "the reaction's enthalpy at 298 K, in kJ/mol", "methods_and_checks": ["Single points in def2-TZVPD in PySCF, on ωB97X-D3(BJ) structures (or in a few cases ωB97X-V's) that the learned potential OrbMol-v2 proposed, with harmonic thermal terms. Each is one reaction of free molecules in the gas, which was listed by rule, and the pair may react faster in another way. Against measurements on small molecules, ωB97M-V missed three of our five marks. Its reaction enthalpies are off by 7 kJ/mol on average (8%) in 27 cases with no transition metal, which passed, and by 20 (24%) in 14 with one, which missed. Its 16 rates of abstraction are off threefold on average, which passed. Its 12 other rates are off twentyfold, and their changes between like cases by 106%, which missed. The worst are its only two of transition metals: Ti(NMe2)4 with NH3 is ten million times too slow, for no known reason, and Fe(CO)4 with H2, which changes spin, 20,000 times too fast. Its 20 activation energies are off by 7 kJ/mol (42%), which missed. In that order CCSD(T), which lacks that Ti case, is off by 6%, 16%, elevenfold, eightfold and 21%. Four more cases have no calculated rate. Nearly all the rates are of silanes and germanes, and none is of Mo, W, Ru, Rh or Ir, nor of an exchange between centres, a silylation, an addition to an oxo or a transfer of O."], "members": [{"member": "CuI + Si2H6 → CuH + SiH3SiH2I", "ωB97M-V": 84.3, "PW6B95-D3(BJ)": 85.0, "PBE0-D3(BJ)": 80.8, "r²SCAN-D4": 74.6}, {"member": "HfI4 + Si2H6 → HfHI3 + SiH3SiH2I", "ωB97M-V": 105.0, "PW6B95-D3(BJ)": 114.6, "PBE0-D3(BJ)": 110.8, "r²SCAN-D4": 113.5}, {"member": "MoI4 + Si2H6 → MoHI3 + SiH3SiH2I (MoI4 as a triplet) (MoHI3 as a triplet)", "ωB97M-V": 39.4, "PW6B95-D3(BJ)": 58.0, "PBE0-D3(BJ)": 50.6, "r²SCAN-D4": 54.7}, {"member": "MoO2I2 + Si2H6 → MoH(O)2I + SiH3SiH2I", "ωB97M-V": 44.9, "PW6B95-D3(BJ)": 58.1, "PBE0-D3(BJ)": 55.2, "r²SCAN-D4": 63.4}, {"member": "NbI5 + Si2H6 → NbHI4 + SiH3SiH2I", "ωB97M-V": -10.7, "PW6B95-D3(BJ)": 12.4, "PBE0-D3(BJ)": 2.3, "r²SCAN-D4": 5.8}, {"member": "TaI5 + Si2H6 → TaHI4 + SiH3SiH2I", "ωB97M-V": 9.0, "PW6B95-D3(BJ)": 25.9, "PBE0-D3(BJ)": 16.7, "r²SCAN-D4": 16.9}, {"member": "TiI4 + Si2H6 → TiHI3 + SiH3SiH2I", "note": "Its own record has doubts.", "ωB97M-V": 76.4, "PBE0-D3(BJ)": 93.3, "r²SCAN-D4": 102.3}], "agreement": {"margin": 4.0, "all methods": {"on_each_member's_sign": {"agree": 6, "disagree": 1}, "on_each_pair's_order": {"agree": 19, "disagree": 1, "too_close_to_tell": 1}}, "PBE0-D3(BJ) against ωB97M-V": {"on_each_member's_sign": {"agree": 6, "disagree": 0, "too_close_to_tell": 1}, "on_each_pair's_order": {"agree": 20, "disagree": 1}, "mean_difference": 8.77, "mean_absolute_difference_as_percent_of_the_mean_size": 18.5, "mean_absolute_difference_in_changes_between_members_as_percent_of_their_mean_size": 14.8}, "r²SCAN-D4 against ωB97M-V": {"on_each_member's_sign": {"agree": 6, "disagree": 1}, "on_each_pair's_order": {"agree": 20, "disagree": 1}, "mean_difference": 11.8, "mean_absolute_difference_as_percent_of_the_mean_size": 27.7, "mean_absolute_difference_in_changes_between_members_as_percent_of_their_mean_size": 25.4}, "PW6B95-D3(BJ) against ωB97M-V": {"on_each_member's_sign": {"agree": 5, "disagree": 1}, "on_each_pair's_order": {"agree": 14, "disagree": 0, "too_close_to_tell": 1}, "mean_difference": 13.7, "mean_absolute_difference_as_percent_of_the_mean_size": 28.0, "mean_absolute_difference_in_changes_between_members_as_percent_of_their_mean_size": 17.6}}}, {"quantity": "the enthalpy of the fastest path's highest saddle over the free reactants at 298 K, in kJ/mol", "methods_and_checks": ["Single points in def2-TZVPD in PySCF, on ωB97X-D3(BJ) structures (or in a few cases ωB97X-V's) that the learned potential OrbMol-v2 proposed, with harmonic thermal terms. Each is one reaction of free molecules in the gas, which was listed by rule, and the pair may react faster in another way. Against measurements on small molecules, ωB97M-V missed three of our five marks. Its reaction enthalpies are off by 7 kJ/mol on average (8%) in 27 cases with no transition metal, which passed, and by 20 (24%) in 14 with one, which missed. Its 16 rates of abstraction are off threefold on average, which passed. Its 12 other rates are off twentyfold, and their changes between like cases by 106%, which missed. The worst are its only two of transition metals: Ti(NMe2)4 with NH3 is ten million times too slow, for no known reason, and Fe(CO)4 with H2, which changes spin, 20,000 times too fast. Its 20 activation energies are off by 7 kJ/mol (42%), which missed. In that order CCSD(T), which lacks that Ti case, is off by 6%, 16%, elevenfold, eightfold and 21%. Four more cases have no calculated rate. Nearly all the rates are of silanes and germanes, and none is of Mo, W, Ru, Rh or Ir, nor of an exchange between centres, a silylation, an addition to an oxo or a transfer of O."], "members": [{"member": "HfI4 + Si2H6 → HfHI3 + SiH3SiH2I", "ωB97M-V": 95.4, "PW6B95-D3(BJ)": 77.3, "PBE0-D3(BJ)": 78.3, "r²SCAN-D4": 95.5}, {"member": "MoI4 + Si2H6 → MoHI3 + SiH3SiH2I (MoI4 as a triplet) (MoHI3 as a triplet)", "ωB97M-V": 70.8, "PW6B95-D3(BJ)": 57.6, "PBE0-D3(BJ)": 55.7, "r²SCAN-D4": 74.7}, {"member": "MoO2I2 + Si2H6 → MoH(O)2I + SiH3SiH2I", "ωB97M-V": 109.2, "PW6B95-D3(BJ)": 101.9, "PBE0-D3(BJ)": 97.6, "r²SCAN-D4": 111.9}, {"member": "NbI5 + Si2H6 → NbHI4 + SiH3SiH2I", "ωB97M-V": 48.9, "PW6B95-D3(BJ)": 40.7, "PBE0-D3(BJ)": 39.8, "r²SCAN-D4": 59.9}, {"member": "TaI5 + Si2H6 → TaHI4 + SiH3SiH2I", "ωB97M-V": 56.2, "PW6B95-D3(BJ)": 46.9, "PBE0-D3(BJ)": 46.6, "r²SCAN-D4": 64.9}, {"member": "TiI4 + Si2H6 → TiHI3 + SiH3SiH2I", "note": "Its own record has doubts.", "ωB97M-V": 104.2, "PBE0-D3(BJ)": 84.3, "r²SCAN-D4": 107.3}], "agreement": {"margin": 4.0, "all methods": {"on_each_member's_sign": {"agree": 6, "disagree": 0}, "on_each_pair's_order": {"agree": 15, "disagree": 0}}, "PBE0-D3(BJ) against ωB97M-V": {"on_each_member's_sign": {"agree": 6, "disagree": 0}, "on_each_pair's_order": {"agree": 15, "disagree": 0}, "mean_difference": -13.7, "mean_absolute_difference_as_percent_of_the_mean_size": 17.0, "mean_absolute_difference_in_changes_between_members_as_percent_of_their_mean_size": 17.0}, "r²SCAN-D4 against ωB97M-V": {"on_each_member's_sign": {"agree": 6, "disagree": 0}, "on_each_pair's_order": {"agree": 15, "disagree": 0}, "mean_difference": 4.92, "mean_absolute_difference_as_percent_of_the_mean_size": 6.1, "mean_absolute_difference_in_changes_between_members_as_percent_of_their_mean_size": 15.6}, "PW6B95-D3(BJ) against ωB97M-V": {"on_each_member's_sign": {"agree": 5, "disagree": 0}, "on_each_pair's_order": {"agree": 10, "disagree": 0}, "mean_difference": -11.2, "mean_absolute_difference_as_percent_of_the_mean_size": 14.7, "mean_absolute_difference_in_changes_between_members_as_percent_of_their_mean_size": 16.6}}}]}